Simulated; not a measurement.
{"material": "I4₁/amd ZrSiO₄(100) on P6₃/mmc MoSe₂(0001)", "family": "junctions of semiconductors and insulators", "design": {"substrate": "MoSe2", "film": "ZrSiO4", "fit": 1}, "method": "One abrupt interface between two stoichiometric slabs in vacuum, at 0 K, with the film strained to the substrate. Indices are on the axes of each space group's standard setting. Each crystal was relaxed beforehand in r²SCAN+rVV10 in VASP. The learned potential PET-MAD ranked its faces and endings, and with D3 chose the arrangement, and but for magnetic metals and some other magnets set the film's thinning and inner displacements and each slab's far face, which DFT holds as they are. r²SCAN+rVV10 in our DFT code (PAW, 480 eV, dipole correction) relaxed up to 6 Å on each side of the interface, and the same atoms of each slab alone, for up to three pairs of endings. The values are those of the pair with the highest work of separation less the cost of its two cuts, which is the potential's less what the bare slabs gain in DFT. Band edges are those of the unstrained bulk crystals in HSE06, plus any spin–orbit shift from r²SCAN in VASP, lined up by the atoms' potentials in each slab's middle, and followed to the interface along any field there.", "check_against_measurements": {"summary": "The valence offsets were compared with published measurements on 103 pairs, whatever face was measured, and the conduction offsets on 40, many of them derived from measured gaps. They were 0.91 and 0.93 eV off (root mean square). Half of the valence offsets were within 0.38 eV, but 19 missed by over 1 eV, and the worst by 3.9 eV. Sorted afterwards, those with a face that is said to be made neutral by a partly filled plane, or with a warning of a field, did no better than predicting no change, and those with a gap of over 6 eV were about 1.2 eV off. The work and the dipole are unchecked. About a fifth of the library was added after this comparison: most of its magnets, ordered alloys and semimetals, every crystal of over 24 atoms, and those with Pr, Nd or a noble gas.", "properties": {"valence offset": {"bar": "missed, with a mean error in a change of 0.92 eV, against a bar of 0.35 and 1.76 for predicting no change", "least_change_taken_as_resolved": "0.95 eV"}, "conduction offset": {"bar": "missed, with a mean error in a change of 0.70 eV, against a bar of 0.35 and 1.42 for predicting no change", "least_change_taken_as_resolved": "0.95 eV"}}}, "warnings": ["Nothing tests how far the two crystals would react in time, or whether this interface could be grown. Other faces, endings or oxygen contents can give very different values."], "caution": "Some of these results are doubtful; see the notes after them.", "substrate": {"formula": "MoSe2", "space_group": "P6_3/mmc", "lattice_lengths_A": [3.31, 3.31, 13.126], "face": "(0001)", "cells_in_the_ending": 1, "outer_planes_before_relaxing": "Se, Mo at 1.7 Å", "on_the_relaxed_bare_face": "each element's outermost atom lies at a depth of 0.0 Å for Se and 1.7 Å for Mo", "hse06_gap_eV": 1.4, "r2scan_rvv10_gap_without_spin_orbit_coupling_eV": 1.0, "spin_orbit_coupling_included": true, "bare_ionisation_energy_eV": 5.39, "bare_electron_affinity_eV": 3.99}, "film": {"formula": "ZrSiO4", "space_group": "I4_1/amd", "lattice_lengths_A": [6.605, 6.605, 5.99], "face": "(100)", "cells_in_the_ending": 1, "outer_planes_before_relaxing": "O₂, Zr₂Si₂O₄ at 1.2 Å, O₂ at 2.4 Å", "on_the_relaxed_bare_face": "each element's outermost atom lies at a depth of 0.0 Å for O, 1.1 Å for Si and 1.3 Å for Zr", "note": "The lattice lengths are the unstrained crystal's, and the bare levels the strained film's.", "hse06_gap_eV": 6.49, "r2scan_rvv10_gap_without_spin_orbit_coupling_eV": 5.27, "spin_orbit_coupling_included": true, "bare_ionisation_energy_eV": 9.14, "bare_electron_affinity_eV": 2.66}, "fit": "1 cell of ZrSiO₄(100) on 4 of MoSe₂(0001), with [001] along [1-100], in 38.0 Å² and 120 atoms; the film is strained by +0.2% and −4.3% in the plane and +1.8% along its normal", "values": {"valence_offset_eV": -3.55, "conduction_offset_eV": 1.54, "work_of_separation_J_per_m2": 0.38, "shortest_distance_across_A": 3.02, "interface_dipole_eV": 0.2, "alignment": "straddling (type I), with the lower conduction edge in MoSe₂ and the higher valence edge in MoSe₂"}, "standard_errors": {}, "definitions": {"valence_offset_eV": "The film's valence edge less the substrate's.", "conduction_offset_eV": "The film's conduction edge less the substrate's.", "work_of_separation_J_per_m2": "The energy to part the interface into two relaxed slabs, with the film still strained.", "shortest_distance_across_A": "The shortest distance between an atom of the substrate and one of the film.", "interface_dipole_eV": "How far joining raises the film's levels against the substrate's, from where a common vacuum level puts them."}, "search": ["the learned potential PET-MAD, with D3's dispersion, relaxed 32 placings, and has a work of separation of 0.51 J/m² for this one", "MoSe₂ ends, before relaxing and in one cell of its face, in Se, Mo at 1.7 Å", "ZrSiO₄ ends, before relaxing and in one cell of its face, in O₂, Zr₂Si₂O₄ at 1.2 Å, O₂ at 2.4 Å"], "other_endings": [], "bonding": "shortest distance across 3.02 Å (O–Se, the film's atom first); contacts within 1.17 times their covalent radii and 0.7 Å of both atoms' shortest: none", "structure": {"cell_A": [[0.0, 5.733, 0.0], [-6.62, 0.0, 0.0], [0.0, 0.0, 60.48]], "symbols": "Se Mo Se Se Mo Se Se Mo Se Se Mo Se Se Mo Se Se Mo Se Se Mo Se Se Mo Se Se Mo Se Se Mo Se Se Mo Se Se Mo Se Se Mo Se Se Mo Se Se Mo Se Se Mo Se O O Zr Zr Si Si O O O O O O O O Zr Zr Si Si O O O O O O O O Zr Zr Si Si O O O O O O O O Zr Zr Si Si O O O O O O O O Zr Zr Si Si O O O O O O O O Zr Zr Si Si O O O O O O", "substrate_atoms": 48, "positions_from_the_learned_potential_A": [[-1.65, 0.96, 7.91], [-3.31, 1.91, 9.57], [-1.65, 0.95, 11.21], [-3.31, 1.91, 14.5], [-1.66, 0.96, 16.16], [-3.31, 1.91, 17.82], [-1.66, 0.96, 21.06], [-3.31, 1.91, 22.72], [-1.66, 0.96, 24.38], [-1.63, 2.8, 27.6], [-6.6, 1.85, 29.25], [-1.63, 2.81, 30.91], [-3.31, 3.82, 7.91], [-4.96, 4.78, 9.57], [-3.31, 3.82, 11.21], [-4.96, 4.78, 14.5], [-3.31, 3.82, 16.16], [-4.96, 4.78, 17.82], [-3.31, 3.82, 21.06], [-4.96, 4.78, 22.72], [-3.31, 3.82, 24.38], [-3.29, 5.68, 27.59], [-1.63, 4.72, 29.24], [-3.28, 5.66, 30.88], [-4.96, 0.96, 7.91], [-6.62, 1.91, 9.57], [-4.96, 0.95, 11.21], [0.0, 1.91, 14.5], [-4.96, 0.96, 16.16], [0.0, 1.91, 17.82], [-4.96, 0.96, 21.06], [0.0, 1.91, 22.72], [-4.96, 0.96, 24.38], [-4.94, 2.8, 27.6], [-3.29, 1.85, 29.25], [-4.94, 2.81, 30.91], [-6.62, 3.82, 7.91], [-1.65, 4.78, 9.57], [-6.62, 3.82, 11.21], [-1.66, 4.78, 14.5], [0.0, 3.82, 16.16], [-1.66, 4.78, 17.82], [0.0, 3.82, 21.06], [-1.66, 4.78, 22.72], [0.0, 3.82, 24.38], [-6.6, 5.68, 27.59], [-4.94, 4.72, 29.24], [-6.6, 5.66, 30.88], [-4.94, 2.35, 52.57], [-1.62, 3.36, 52.57], [-1.63, 4.97, 51.3], [-4.94, 0.74, 51.3], [-4.94, 3.52, 51.48], [-1.62, 2.19, 51.48], [-6.13, 4.62, 51.49], [-0.43, 1.09, 51.49], [-3.74, 4.62, 51.49], [-2.82, 1.09, 51.49], [-1.63, 3.11, 50.11], [-4.93, 2.6, 50.11], [-1.63, 5.4, 49.24], [-4.94, 0.32, 49.24], [-4.94, 2.16, 48.01], [-1.63, 3.55, 48.01], [-1.63, 0.69, 48.0], [-4.93, 5.02, 48.0], [-2.85, 1.73, 48.0], [-3.71, 3.99, 48.0], [-0.4, 1.73, 48.0], [-6.16, 3.99, 48.0], [-4.94, 0.3, 46.77], [-1.63, 5.41, 46.77], [-4.94, 2.54, 45.89], [-1.62, 3.17, 45.89], [-1.62, 5.01, 44.65], [-4.94, 0.7, 44.65], [-4.93, 3.56, 44.65], [-1.63, 2.15, 44.65], [-6.16, 4.6, 44.64], [-0.4, 1.12, 44.64], [-3.71, 4.6, 44.65], [-2.85, 1.11, 44.65], [-1.63, 3.17, 43.4], [-4.94, 2.54, 43.41], [-1.63, 5.41, 42.53], [-4.93, 0.3, 42.53], [-4.93, 2.14, 41.29], [-1.63, 3.57, 41.29], [-1.62, 0.7, 41.29], [-4.94, 5.02, 41.28], [-2.85, 1.73, 41.28], [-3.71, 3.98, 41.28], [-0.4, 1.74, 41.29], [-6.16, 3.98, 41.29], [-4.94, 0.3, 40.04], [-1.63, 5.41, 40.04], [-4.94, 2.54, 39.17], [-1.62, 3.17, 39.16], [-1.62, 5.02, 37.94], [-4.93, 0.69, 37.94], [-4.94, 3.56, 37.94], [-1.62, 2.15, 37.94], [-6.16, 4.59, 37.92], [-0.4, 1.12, 37.92], [-3.71, 4.59, 37.93], [-2.85, 1.12, 37.93], [-1.63, 3.18, 36.69], [-4.93, 2.54, 36.69], [-1.62, 5.46, 35.83], [-4.94, 0.26, 35.82], [-4.94, 2.12, 34.64], [-1.63, 3.6, 34.64], [-1.63, 0.65, 34.48], [-4.94, 5.06, 34.48], [-2.83, 1.75, 34.45], [-3.74, 3.97, 34.45], [-0.43, 1.75, 34.46], [-6.14, 3.97, 34.45], [-4.94, 0.49, 33.37], [-1.63, 5.23, 33.38]], "relaxed_positions_A": [[-1.65, 0.96, 7.91], [-3.31, 1.91, 9.57], [-1.65, 0.95, 11.21], [-3.31, 1.91, 14.5], [-1.66, 0.96, 16.16], [-3.31, 1.91, 17.82], [-1.66, 0.96, 21.06], [-3.31, 1.91, 22.72], [-1.66, 0.96, 24.38], [-1.63, 2.81, 27.64], [-6.6, 1.86, 29.3], [-1.63, 2.82, 30.96], [-3.31, 3.82, 7.91], [-4.96, 4.78, 9.57], [-3.31, 3.82, 11.21], [-4.96, 4.78, 14.5], [-3.31, 3.82, 16.16], [-4.96, 4.78, 17.82], [-3.31, 3.82, 21.06], [-4.96, 4.78, 22.72], [-3.31, 3.82, 24.38], [-3.29, 5.69, 27.63], [-1.63, 4.73, 29.28], [-3.28, 5.67, 30.92], [-4.96, 0.96, 7.91], [-6.62, 1.91, 9.57], [-4.96, 0.95, 11.21], [0.0, 1.91, 14.5], [-4.96, 0.96, 16.16], [0.0, 1.91, 17.82], [-4.96, 0.96, 21.06], [0.0, 1.91, 22.72], [-4.96, 0.96, 24.38], [-4.94, 2.81, 27.64], [-3.29, 1.86, 29.3], [-4.94, 2.82, 30.96], [-6.62, 3.82, 7.91], [-1.65, 4.78, 9.57], [-6.62, 3.82, 11.21], [-1.66, 4.78, 14.5], [0.0, 3.82, 16.16], [-1.66, 4.78, 17.82], [0.0, 3.82, 21.06], [-1.66, 4.78, 22.72], [0.0, 3.82, 24.38], [-6.6, 5.69, 27.63], [-4.94, 4.73, 29.28], [-6.6, 5.67, 30.92], [-4.94, 2.35, 52.59], [-1.63, 3.37, 52.59], [-1.63, 4.98, 51.32], [-4.94, 0.74, 51.32], [-4.94, 3.52, 51.5], [-1.63, 2.2, 51.5], [-6.13, 4.63, 51.51], [-0.43, 1.09, 51.51], [-3.74, 4.63, 51.51], [-2.82, 1.09, 51.51], [-1.63, 3.12, 50.13], [-4.94, 2.6, 50.14], [-1.63, 5.4, 49.26], [-4.94, 0.32, 49.26], [-4.94, 2.16, 48.03], [-1.63, 3.56, 48.03], [-1.63, 0.7, 48.02], [-4.94, 5.02, 48.02], [-2.86, 1.73, 48.02], [-3.71, 3.99, 48.02], [-0.4, 1.73, 48.02], [-6.17, 3.99, 48.02], [-4.94, 0.31, 46.79], [-1.63, 5.41, 46.79], [-4.94, 2.55, 45.91], [-1.62, 3.18, 45.91], [-1.63, 5.01, 44.67], [-4.94, 0.71, 44.67], [-4.94, 3.57, 44.67], [-1.63, 2.16, 44.67], [-6.16, 4.61, 44.67], [-0.4, 1.12, 44.66], [-3.71, 4.61, 44.67], [-2.85, 1.12, 44.67], [-1.63, 3.18, 43.43], [-4.94, 2.55, 43.43], [-1.63, 5.42, 42.55], [-4.93, 0.31, 42.55], [-4.94, 2.15, 41.31], [-1.63, 3.58, 41.31], [-1.63, 0.7, 41.31], [-4.94, 5.02, 41.31], [-2.85, 1.74, 41.3], [-3.71, 3.99, 41.3], [-0.4, 1.74, 41.31], [-6.16, 3.98, 41.31], [-4.94, 0.31, 40.06], [-1.63, 5.41, 40.06], [-4.94, 2.55, 39.19], [-1.62, 3.18, 39.19], [-1.63, 5.03, 37.95], [-4.94, 0.69, 37.94], [-4.94, 3.57, 37.95], [-1.63, 2.16, 37.95], [-6.17, 4.6, 37.95], [-0.4, 1.12, 37.95], [-3.71, 4.6, 37.95], [-2.86, 1.13, 37.95], [-1.63, 3.19, 36.71], [-4.94, 2.54, 36.71], [-1.63, 5.47, 35.85], [-4.94, 0.26, 35.85], [-4.94, 2.13, 34.64], [-1.63, 3.6, 34.64], [-1.63, 0.66, 34.5], [-4.94, 5.06, 34.5], [-2.83, 1.76, 34.48], [-3.74, 3.96, 34.48], [-0.43, 1.76, 34.48], [-6.14, 3.96, 34.48], [-4.94, 0.5, 33.4], [-1.63, 5.23, 33.41]], "largest_force_eV_per_A": 0.039}, "notes_on_the_results": {"warnings": ["The joined cell has rearranged, moving an atom of Se in MoSe₂ by 1.9 Å, and another search could end elsewhere.", "Alone, the slab of MoSe₂ has rearranged, moving an atom of Se by 1.9 Å, much as in the joined cell. Its bare levels are that slab's, and the work is measured against it."]}, "run_times": ["structure search with the learned potential PET-MAD and D3 (120 atoms): 392 s on 16 vCPUs (AMD EPYC).", "r²SCAN+rVV10 potentials and edges of a bulk crystal in our DFT code, 2 runs (6 to 12 atoms): 5 s each on 16 vCPUs (AMD EPYC).", "HSE06 band edges of a bulk crystal in our DFT code, 2 runs (6 to 12 atoms): 9 s each on 16 vCPUs (AMD EPYC).", "r²SCAN+rVV10 relaxation of a slab in our DFT code, 3 runs (48 to 120 atoms): 60 to 600 s each on 16 vCPUs (AMD EPYC).", "r²SCAN+rVV10 single point of a slab in our DFT code, 3 runs (48 to 120 atoms): 32 to 181 s each on 16 vCPUs (AMD EPYC, Intel Xeon)."]}